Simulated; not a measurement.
{"material": "R-3m Cs₂O(0001) on I4₁/a BaWO₄(112)", "family": "junctions of semiconductors and insulators", "design": {"substrate": "BaWO4", "film": "Cs2O", "fit": 1}, "method": "One abrupt interface between two stoichiometric slabs in vacuum, at 0 K, with the film strained to the substrate. Indices are on the axes of each space group's standard setting. Each crystal was relaxed beforehand in r²SCAN+rVV10 in VASP. The learned potential PET-MAD ranked its faces and endings, and with D3 chose the arrangement, and but for magnetic metals and some other magnets set the film's thinning and inner displacements and each slab's far face, which DFT holds as they are. r²SCAN+rVV10 in our DFT code (PAW, 480 eV, dipole correction) relaxed up to 6 Å on each side of the interface, and the same atoms of each slab alone, for up to three pairs of endings. The values are those of the pair with the highest work of separation less the cost of its two cuts, which is the potential's less what the bare slabs gain in DFT. Band edges are those of the unstrained bulk crystals in HSE06, plus any spin–orbit shift from r²SCAN in VASP, lined up by the atoms' potentials in each slab's middle, and followed to the interface along any field there.", "check_against_measurements": {"summary": "The valence offsets were compared with published measurements on 103 pairs, whatever face was measured, and the conduction offsets on 40, many of them derived from measured gaps. They were 0.91 and 0.93 eV off (root mean square). Half of the valence offsets were within 0.38 eV, but 19 missed by over 1 eV, and the worst by 3.9 eV. Sorted afterwards, those with a face that is said to be made neutral by a partly filled plane, or with a warning of a field, did no better than predicting no change, and those with a gap of over 6 eV were about 1.2 eV off. The work and the dipole are unchecked. About a fifth of the library was added after this comparison: most of its magnets, ordered alloys and semimetals, every crystal of over 24 atoms, and those with Pr, Nd or a noble gas.", "properties": {"valence offset": {"bar": "missed, with a mean error in a change of 0.92 eV, against a bar of 0.35 and 1.76 for predicting no change", "least_change_taken_as_resolved": "0.95 eV"}, "conduction offset": {"bar": "missed, with a mean error in a change of 0.70 eV, against a bar of 0.35 and 1.42 for predicting no change", "least_change_taken_as_resolved": "0.95 eV"}}}, "known_limit": "Our DFT code often warns that a k-mesh, which is shifted off Γ, lacks the crystal's symmetry. For 107 bulk crystals with that warning, the HSE06 gaps were within 0.1 eV of VASP's. Its effect on the slabs is untested.", "warnings": ["Nothing tests how far the two crystals would react in time, or whether this interface could be grown. Other faces, endings or oxygen contents can give very different values."], "caution": "Some of these results are doubtful; see the notes after them.", "substrate": {"formula": "BaWO4", "space_group": "I4_1/a", "lattice_lengths_A": [5.609, 5.609, 12.56], "face": "(112)", "cells_in_the_ending": 1, "outer_planes_before_relaxing": "O, O₂ at 1.0 Å, Ba₂W₂O at 1.7 Å, O at 1.9 Å (the cut goes through a plane of O₂, and leaves it partly filled, with O)", "on_the_relaxed_bare_face": "each element's outermost atom lies at a depth of 0.0 Å for O, 1.7 Å for W and 1.7 Å for Ba", "hse06_gap_eV": 6.22, "r2scan_rvv10_gap_without_spin_orbit_coupling_eV": 5.19, "spin_orbit_coupling_included": true, "bare_ionisation_energy_eV": 8.18, "bare_electron_affinity_eV": 1.96}, "film": {"formula": "Cs2O", "space_group": "R-3m", "lattice_lengths_A": [4.155, 4.155, 19.272], "face": "(0001)", "cells_in_the_ending": 1, "outer_planes_before_relaxing": "Cs, O at 1.5 Å", "on_the_relaxed_bare_face": "each element's outermost atom lies at a depth of 0.0 Å for Cs and 1.5 Å for O", "note": "The lattice lengths are the unstrained crystal's, and the bare levels the strained film's.", "hse06_gap_eV": 2.27, "r2scan_rvv10_gap_without_spin_orbit_coupling_eV": 1.58, "spin_orbit_coupling_included": true, "bare_ionisation_energy_eV": 2.26, "bare_electron_affinity_eV": -0.01}, "fit": "4 cells of Cs₂O(0001) on 1 of BaWO₄(112), with [10-10] along [11-1], in 58.9 Å² and 108 atoms; the film is strained by +3.2% and −4.5% in the plane and +1.1% along its normal", "values": {"valence_offset_eV": 5.21, "conduction_offset_eV": 1.26, "work_of_separation_J_per_m2": 0.31, "shortest_distance_across_A": 3.11, "interface_dipole_eV": -0.7, "alignment": "staggered (type II), with the lower conduction edge in BaWO₄ and the higher valence edge in Cs₂O"}, "standard_errors": {}, "definitions": {"valence_offset_eV": "The film's valence edge less the substrate's.", "conduction_offset_eV": "The film's conduction edge less the substrate's.", "work_of_separation_J_per_m2": "The energy to part the interface into two relaxed slabs, with the film still strained.", "shortest_distance_across_A": "The shortest distance between an atom of the substrate and one of the film.", "interface_dipole_eV": "How far joining raises the film's levels against the substrate's, from where a common vacuum level puts them."}, "search": ["the learned potential PET-MAD, with D3's dispersion, relaxed 32 placings, and has a work of separation of 0.57 J/m² for this one", "BaWO₄ ends, before relaxing and in one cell of its face, in O, O₂ at 1.0 Å, Ba₂W₂O at 1.7 Å, O at 1.9 Å (the cut goes through a plane of O₂, and leaves it partly filled, with O)", "Cs₂O ends, before relaxing and in one cell of its face, in Cs, O at 1.5 Å"], "other_endings": [], "bonding": "shortest distance across 3.11 Å (Cs–O, the film's atom first); contacts within 1.17 times their covalent radii and 0.7 Å of both atoms' shortest: Cs–O 8.5 per nm² at 3.11–3.62 Å", "structure": {"cell_A": [[7.428, 0.0, 0.0], [0.0, 7.932, 0.0], [0.0, 0.0, 51.2]], "symbols": "O O O O Ba Ba W W O O O O O O O O Ba Ba W W O O O O O O O O Ba Ba W W O O O O O O O O Ba Ba W W O O O O O O O O Ba Ba W W O O O O O O O O Ba Ba W W O O O O Cs O Cs Cs O Cs Cs O Cs Cs O Cs Cs O Cs Cs O Cs Cs O Cs Cs O Cs Cs O Cs Cs O Cs Cs O Cs Cs O Cs", "substrate_atoms": 72, "positions_from_the_learned_potential_A": [[0.77, 6.3, 6.64], [4.79, 6.53, 7.44], [2.68, 0.56, 7.66], [5.35, 1.48, 7.98], [0.52, 1.81, 8.38], [4.35, 4.05, 8.31], [0.54, 5.86, 8.29], [4.26, 0.07, 8.26], [6.94, 4.37, 8.35], [2.14, 5.38, 8.96], [7.34, 7.3, 9.18], [2.76, 2.47, 9.92], [4.19, 7.62, 10.02], [7.0, 2.5, 10.78], [4.81, 4.38, 10.95], [0.03, 5.34, 11.46], [2.67, 5.97, 11.61], [6.38, 7.89, 11.65], [2.68, 2.0, 11.64], [6.39, 3.93, 11.65], [1.62, 0.58, 11.79], [4.28, 1.57, 12.32], [2.04, 3.41, 12.53], [4.87, 6.36, 13.27], [6.3, 3.56, 13.39], [1.7, 6.51, 14.13], [6.9, 0.41, 14.34], [2.14, 1.42, 14.82], [4.79, 1.98, 15.01], [1.07, 3.97, 15.01], [4.79, 5.95, 15.01], [1.07, 0.0, 15.01], [3.72, 4.53, 15.2], [6.39, 5.54, 15.68], [4.16, 7.37, 15.89], [6.99, 2.39, 16.62], [0.99, 7.52, 16.75], [3.82, 2.54, 17.48], [1.59, 4.38, 17.69], [4.26, 5.39, 18.17], [6.91, 5.95, 18.36], [3.19, 0.0, 18.36], [6.91, 1.98, 18.36], [3.19, 3.97, 18.36], [5.84, 0.56, 18.55], [1.08, 1.57, 19.03], [6.28, 3.41, 19.24], [1.68, 6.36, 19.98], [3.11, 3.56, 20.1], [5.94, 6.51, 20.84], [3.7, 0.39, 21.11], [6.36, 1.39, 21.69], [1.61, 2.04, 21.66], [5.3, 3.92, 21.68], [1.6, 5.97, 21.7], [5.3, 7.89, 21.76], [0.52, 4.58, 21.96], [3.18, 5.49, 22.41], [1.04, 7.41, 22.6], [3.75, 2.32, 23.46], [5.22, 7.4, 23.49], [0.68, 2.65, 24.26], [5.82, 4.49, 24.44], [1.01, 5.56, 25.1], [3.59, 5.85, 24.95], [0.0, 0.18, 24.88], [3.7, 1.92, 25.19], [7.42, 4.07, 25.12], [2.63, 0.5, 25.52], [5.3, 1.45, 25.8], [3.19, 3.38, 26.07], [7.21, 3.63, 26.79], [6.12, 1.58, 44.56], [4.9, 7.54, 43.0], [3.62, 1.57, 41.52], [4.95, 7.52, 38.18], [3.71, 1.57, 36.65], [2.46, 7.52, 35.12], [3.78, 1.57, 31.96], [2.62, 7.56, 30.45], [5.04, 7.54, 28.91], [6.12, 5.54, 44.56], [4.9, 3.57, 43.0], [3.62, 5.54, 41.52], [4.95, 3.55, 38.18], [3.71, 5.53, 36.65], [2.46, 3.55, 35.12], [3.8, 5.56, 31.94], [2.44, 3.58, 30.64], [4.98, 3.53, 28.91], [2.4, 3.56, 44.56], [1.18, 1.59, 43.0], [7.34, 3.56, 41.52], [1.23, 1.57, 38.18], [7.42, 3.55, 36.65], [6.17, 1.57, 35.12], [0.0, 3.54, 31.96], [6.23, 1.51, 30.53], [1.32, 1.65, 28.86], [2.4, 7.53, 44.56], [1.18, 5.56, 43.0], [7.34, 7.52, 41.52], [1.23, 5.54, 38.18], [7.42, 7.52, 36.65], [6.17, 5.53, 35.12], [0.15, 7.53, 31.92], [6.26, 5.59, 30.54], [1.3, 5.53, 28.9]], "relaxed_positions_A": [[0.77, 6.3, 6.64], [4.79, 6.53, 7.44], [2.68, 0.56, 7.66], [5.35, 1.48, 7.98], [0.52, 1.81, 8.38], [4.35, 4.05, 8.31], [0.54, 5.86, 8.29], [4.26, 0.07, 8.26], [6.94, 4.37, 8.35], [2.14, 5.38, 8.96], [7.34, 7.3, 9.18], [2.76, 2.47, 9.92], [4.19, 7.62, 10.02], [7.0, 2.5, 10.78], [4.81, 4.38, 10.95], [0.03, 5.34, 11.46], [2.67, 5.97, 11.61], [6.38, 7.89, 11.65], [2.68, 2.0, 11.64], [6.39, 3.93, 11.65], [1.62, 0.58, 11.79], [4.28, 1.57, 12.32], [2.04, 3.41, 12.53], [4.87, 6.36, 13.27], [6.3, 3.56, 13.39], [1.7, 6.51, 14.13], [6.9, 0.41, 14.34], [2.14, 1.42, 14.82], [4.79, 1.98, 15.01], [1.07, 3.97, 15.01], [4.79, 5.95, 15.01], [1.07, 0.0, 15.01], [3.72, 4.53, 15.2], [6.39, 5.54, 15.68], [4.16, 7.37, 15.89], [6.99, 2.39, 16.62], [0.99, 7.52, 16.75], [3.82, 2.54, 17.48], [1.59, 4.38, 17.69], [4.26, 5.39, 18.17], [6.91, 5.95, 18.36], [3.19, 0.0, 18.36], [6.91, 1.98, 18.36], [3.19, 3.97, 18.36], [5.84, 0.56, 18.55], [1.08, 1.57, 19.03], [6.28, 3.41, 19.24], [1.68, 6.36, 19.98], [3.11, 3.56, 20.1], [5.94, 6.51, 20.84], [3.69, 0.36, 21.07], [6.35, 1.4, 21.58], [1.6, 2.01, 21.71], [5.3, 3.95, 21.75], [1.59, 5.98, 21.72], [5.29, 7.9, 21.75], [0.52, 4.57, 21.93], [3.17, 5.53, 22.43], [0.98, 7.41, 22.6], [3.78, 2.32, 23.35], [5.22, 7.45, 23.47], [0.64, 2.59, 24.17], [5.82, 4.49, 24.41], [1.04, 5.52, 24.98], [3.62, 5.86, 25.08], [0.02, 0.15, 25.02], [3.71, 1.92, 25.1], [7.44, 4.03, 25.05], [2.64, 0.5, 25.39], [5.31, 1.48, 25.72], [3.14, 3.36, 25.97], [7.26, 3.61, 26.71], [6.11, 1.58, 44.77], [4.89, 7.54, 43.21], [3.62, 1.58, 41.73], [4.94, 7.52, 38.39], [3.7, 1.57, 36.86], [2.45, 7.52, 35.33], [3.78, 1.57, 31.92], [2.69, 7.55, 30.32], [5.06, 7.56, 28.82], [6.11, 5.55, 44.77], [4.89, 3.58, 43.21], [3.62, 5.55, 41.73], [4.94, 3.56, 38.39], [3.7, 5.54, 36.86], [2.45, 3.56, 35.33], [3.82, 5.56, 31.88], [2.44, 3.56, 30.5], [5.01, 3.53, 28.86], [2.4, 3.57, 44.77], [1.18, 1.59, 43.21], [7.33, 3.56, 41.73], [1.23, 1.57, 38.39], [7.42, 3.56, 36.86], [6.16, 1.57, 35.33], [0.0, 3.54, 31.92], [6.22, 1.5, 30.38], [1.36, 1.65, 28.83], [2.4, 7.53, 44.77], [1.18, 5.56, 43.21], [7.33, 7.53, 41.73], [1.23, 5.54, 38.39], [7.42, 7.52, 36.86], [6.16, 5.54, 35.33], [0.15, 7.52, 31.85], [6.31, 5.56, 30.38], [1.32, 5.51, 28.85]], "largest_force_eV_per_A": 0.07}, "notes_on_the_results": {"warnings": ["BaWO₄'s bare levels, and so the dipole, are those of its partly filled plane, and may be far from a real surface's. So may the line-up, where the crystals hardly bond."]}, "run_times": ["structure search with the learned potential PET-MAD and D3 (108 atoms): 188 s on 16 vCPUs (AMD EPYC).", "r²SCAN+rVV10 potentials and edges of a bulk crystal in our DFT code, 2 runs (3 to 12 atoms): 3 to 6 s each on 16 vCPUs (AMD EPYC).", "HSE06 band edges of a bulk crystal in our DFT code, 2 runs (3 to 12 atoms): 13 to 25 s each on 16 vCPUs (Intel Xeon).", "r²SCAN+rVV10 relaxation of a slab in our DFT code, 3 runs (36 to 108 atoms): 30 to 308 s each on 16 vCPUs (AMD EPYC).", "r²SCAN+rVV10 single point of a slab in our DFT code, 3 runs (36 to 108 atoms): 34 to 239 s each on 16 vCPUs (AMD EPYC)."]}